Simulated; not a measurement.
{"series": "Pairs of an interstitial H with a defect on a site of Sb in zinc-blende GaSb, at the charge 0", "what_changes": "the partner", "about": "These values are gathered from the members' own records, and the series may have further members that aren't given here. A pair of members is compared in the methods that have both. The methods disagree on it if two put it in opposite orders, each by more than any stated margin, and it's otherwise too close to tell if one is within that margin. Signs are counted likewise. A percentage is null where the mean size is within the margin. Agreement between methods doesn't show that they're right.", "quantities": [{"quantity": "the relaxation volume, in Å³", "methods_and_checks": ["Plane-wave PAW DFT, from supercells' stresses, with each method on its own lattice. Against measurements, and as a share of their mean size, HSE06 missed the volumes of 12 dopants in Si, Ge, GaAs and diamond by 20% on average, the pressure shifts of 16 levels in Si, Ge, GaAs and InP by 19%, and the traceless dipoles of 6 defects in Si and diamond by 26%, with every clear sign right. Most of those levels' shifts are largely the band's own. No other host was checked, and so no oxide or nitride."], "members": [{"member": "Si on a site of Sb", "HSE06": -2.1, "DD-r²SCAN": -2.5, "r²SCAN": -2.7}, {"member": "a vacancy of Sb", "HSE06": -15.9, "DD-r²SCAN": -16.7, "r²SCAN": -17.1}], "agreement": {"margin": 0.7, "all methods": {"on_each_member's_sign": {"agree": 2, "disagree": 0}, "on_each_pair's_order": {"agree": 1, "disagree": 0}}, "DD-r²SCAN against HSE06": {"on_each_member's_sign": {"agree": 2, "disagree": 0}, "on_each_pair's_order": {"agree": 1, "disagree": 0}, "mean_difference": -0.6, "mean_absolute_difference_as_percent_of_the_mean_size": 6.7, "mean_absolute_difference_in_changes_between_members_as_percent_of_their_mean_size": 2.9}, "r²SCAN against HSE06": {"on_each_member's_sign": {"agree": 2, "disagree": 0}, "on_each_pair's_order": {"agree": 1, "disagree": 0}, "mean_difference": -0.9, "mean_absolute_difference_as_percent_of_the_mean_size": 10.0, "mean_absolute_difference_in_changes_between_members_as_percent_of_their_mean_size": 4.3}}}]}